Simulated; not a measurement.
{"material": "R-3m CuCrO₂(1-102) on C2/m Ga₂O₃(100)", "family": "junctions of semiconductors and insulators", "design": {"substrate": "Ga2O3", "film": "CuCrO2", "fit": 1}, "method": "One abrupt interface between two stoichiometric slabs in vacuum, at 0 K, with the film strained to the substrate. Indices are on the axes of each space group's standard setting. Each crystal was relaxed beforehand in r²SCAN+rVV10 in VASP. The learned potential PET-MAD ranked its faces and endings, and with D3 chose the arrangement, and but for magnetic metals and some other magnets set the film's thinning and inner displacements and each slab's far face, which DFT holds as they are. r²SCAN+rVV10 in our DFT code (PAW, 480 eV, dipole correction) relaxed up to 6 Å on each side of the interface, and the same atoms of each slab alone, for up to three pairs of endings. The values are those of the pair with the highest work of separation less the cost of its two cuts, which is the potential's less what the bare slabs gain in DFT. Band edges are those of the unstrained bulk crystals in HSE06, plus any spin–orbit shift from r²SCAN in VASP, lined up by the atoms' potentials in each slab's middle, and followed to the interface along any field there.", "check_against_measurements": {"summary": "The valence offsets were compared with published measurements on 103 pairs, whatever face was measured, and the conduction offsets on 40, many of them derived from measured gaps. They were 0.91 and 0.93 eV off (root mean square). Half of the valence offsets were within 0.38 eV, but 19 missed by over 1 eV, and the worst by 3.9 eV. Sorted afterwards, those with a face that is said to be made neutral by a partly filled plane, or with a warning of a field, did no better than predicting no change, and those with a gap of over 6 eV were about 1.2 eV off. The work and the dipole are unchecked. About a fifth of the library was added after this comparison: most of its magnets, ordered alloys and semimetals, every crystal of over 24 atoms, and those with Pr, Nd or a noble gas.", "properties": {"valence offset": {"bar": "missed, with a mean error in a change of 0.92 eV, against a bar of 0.35 and 1.76 for predicting no change", "least_change_taken_as_resolved": "0.95 eV"}, "conduction offset": {"bar": "missed, with a mean error in a change of 0.70 eV, against a bar of 0.35 and 1.42 for predicting no change", "least_change_taken_as_resolved": "0.95 eV"}}}, "known_limit": "Our DFT code often warns that a k-mesh, which is shifted off Γ, lacks the crystal's symmetry. For 107 bulk crystals with that warning, the HSE06 gaps were within 0.1 eV of VASP's. Its effect on the slabs is untested.", "warnings": ["HSE06 can miss a magnet's gap by over 1 eV. It makes those of iron(III)'s and chromium(III)'s oxides too wide, and those of manganese(II)'s compounds too narrow.", "Nothing tests how far the two crystals would react in time, or whether this interface could be grown. Other faces, endings or oxygen contents can give very different values."], "substrate": {"formula": "Ga2O3", "space_group": "C2/m", "lattice_lengths_A": [12.235, 3.04, 5.807], "face": "(100)", "cells_in_the_ending": 1, "outer_planes_before_relaxing": "GaO₂, Ga at 1.0 Å, O₂ at 2.1 Å", "on_the_relaxed_bare_face": "each element's outermost atom lies at a depth of 0.0 Å for O and 0.3 Å for Ga", "hse06_gap_eV": 4.17, "r2scan_rvv10_gap_without_spin_orbit_coupling_eV": 2.97, "spin_orbit_coupling_included": true, "bare_ionisation_energy_eV": 8.14, "bare_electron_affinity_eV": 3.97}, "film": {"formula": "CuCrO2", "space_group": "R-3m", "lattice_lengths_A": [2.933, 2.933, 17.195], "face": "(1-102)", "cells_in_the_ending": 1, "outer_planes_before_relaxing": "O, CuCr at 0.5 Å, O at 1.0 Å, O at 2.4 Å", "on_the_relaxed_bare_face": "each element's outermost atom lies at a depth of 0.0 Å for O, 0.5 Å for Cr and 0.6 Å for Cu", "space_group_note": "The group is that without the spins. The cell was relaxed in a magnetic order of lower symmetry.", "note": "The lattice lengths are the unstrained crystal's, and the bare levels the strained film's.", "hse06_gap_eV": 3.26, "r2scan_rvv10_gap_without_spin_orbit_coupling_eV": 1.89, "spin_orbit_coupling_included": false, "bare_ionisation_energy_eV": 5.87, "bare_electron_affinity_eV": 2.61}, "fit": "1 cell of CuCrO₂(1-102) on 1 of Ga₂O₃(100), with [11-20] along [010], in 17.7 Å² and 72 atoms; the film is strained by +2.4% and −2.6% in the plane and +0.7% along its normal", "values": {"valence_offset_eV": 2.2, "conduction_offset_eV": 1.29, "work_of_separation_J_per_m2": 1.97, "shortest_distance_across_A": 1.94, "interface_dipole_eV": -0.07, "alignment": "staggered (type II), with the lower conduction edge in Ga₂O₃ and the higher valence edge in CuCrO₂"}, "standard_errors": {}, "definitions": {"valence_offset_eV": "The film's valence edge less the substrate's.", "conduction_offset_eV": "The film's conduction edge less the substrate's.", "work_of_separation_J_per_m2": "The energy to part the interface into two relaxed slabs, with the film still strained.", "shortest_distance_across_A": "The shortest distance between an atom of the substrate and one of the film.", "interface_dipole_eV": "How far joining raises the film's levels against the substrate's, from where a common vacuum level puts them."}, "search": ["the learned potential PET-MAD, with D3's dispersion, relaxed 32 placings, and has a work of separation of 1.72 J/m² for this one", "Ga₂O₃ ends, before relaxing and in one cell of its face, in GaO₂, Ga at 1.0 Å, O₂ at 2.1 Å", "CuCrO₂ ends, before relaxing and in one cell of its face, in O, CuCr at 0.5 Å, O at 1.0 Å, O at 2.4 Å", "the potential has no spin, and was given Ga in place of Cr"], "other_endings": [], "bonding": "shortest distance across 1.94 Å (O–Ga, the film's atom first); contacts within 1.17 times their covalent radii and 0.7 Å of both atoms' shortest: O–Ga 5.7 per nm² at 1.94 Å, Cr–O 5.7 per nm² at 2.08 Å", "magnetism": ["bulk CuCrO₂ is antiferromagnetic, with 2.8 µB on Cr, which came lowest from 4 collinear starts in VASP's r²SCAN before it was relaxed, though another nearly ties with it; longer and non-collinear orders weren't tried, and the real crystal's may differ", "in our DFT code's spheres, which differ from VASP's, its magnetic atoms nearest the interface have 2.4 µB on Cr, against 2.4 µB on Cr at the bare face; inside the slab they have 2.4 µB on Cr", "CuCrO₂'s cells are counted as magnetic ones, and its slab's moments needn't cancel", "CuCrO₂'s edges leave out spin–orbit coupling", "with spins started as in the bulk, the joined cell has 0.0 µB, and its parts 0.0"], "moments_of_the_structures_atoms_bohr_magnetons": [-0.0, -0.0, 0.0, 0.0, 0.0, -0.0, -0.0, -0.0, 0.0, -0.0, 0.0, -0.0, -0.0, -0.0, 0.0, -0.0, -0.0, 0.0, 0.0, -0.0, 0.0, -0.0, 0.0, -0.0, 0.0, 0.0, 0.0, 0.0, 0.0, 0.0, 0.0, 0.0, 0.0, 0.0, 0.0, 0.0, 0.0, 0.0, 0.0, -0.01, -0.0, 0.01, -2.34, -0.0, 0.0, 2.4, -0.01, 0.0, -0.0, 0.01, -2.39, -0.0, 0.0, 2.4, -0.01, 0.0, -0.0, 0.01, -2.4, -0.0, 0.0, 2.4, -0.01, -0.0, 0.0, 0.01, -2.4, -0.0, 0.01, 2.41, -0.01, -0.01], "structure": {"cell_A": [[3.04, 0.0, 0.0], [0.0, 5.807, 0.0], [0.0, 0.0, 56.0]], "symbols": "O O Ga Ga O O Ga Ga O O O O Ga Ga O O Ga Ga O O O O Ga Ga O O Ga Ga O O O O Ga Ga O O Ga Ga O O O Cu Cr O O Cr Cu O O Cu Cr O O Cr Cu O O Cu Cr O O Cr Cu O O Cu Cr O O Cr Cu O", "substrate_atoms": 40, "positions_from_the_learned_potential_A": [[1.52, 1.22, 7.09], [1.52, 4.52, 7.11], [3.04, 5.78, 7.37], [1.52, 2.87, 7.97], [3.04, 2.85, 9.03], [3.04, 5.8, 9.26], [1.52, 5.77, 10.27], [3.04, 2.96, 10.98], [1.52, 4.15, 11.11], [1.52, 1.57, 11.18], [0.0, 2.75, 13.0], [3.04, 0.14, 13.09], [1.52, 1.35, 13.17], [0.0, 4.34, 13.98], [1.52, 4.3, 15.02], [1.52, 1.48, 15.1], [0.0, 1.44, 16.14], [1.52, 4.43, 16.95], [0.0, 5.64, 17.03], [0.0, 3.03, 17.11], [1.52, 4.21, 18.94], [1.52, 1.6, 19.03], [0.0, 2.81, 19.11], [1.52, 5.8, 19.92], [0.0, 5.76, 20.96], [0.0, 2.94, 21.04], [1.52, 2.9, 22.08], [3.04, 0.08, 22.89], [1.52, 1.29, 22.97], [1.52, 4.49, 23.06], [0.0, 5.67, 24.89], [0.0, 3.06, 25.0], [1.52, 4.27, 25.04], [0.0, 1.45, 25.84], [1.52, 1.39, 26.89], [1.52, 4.43, 26.98], [0.0, 4.39, 27.99], [1.52, 1.57, 28.79], [0.0, 2.78, 28.86], [3.04, 0.09, 29.09], [0.0, 0.28, 48.91], [0.0, 4.36, 48.29], [1.52, 1.23, 48.28], [3.04, 2.57, 47.84], [1.52, 0.94, 46.37], [3.04, 2.12, 45.89], [1.52, 5.0, 45.84], [1.52, 3.26, 45.32], [3.04, 1.61, 43.95], [0.0, 5.66, 43.42], [1.52, 2.76, 43.42], [0.0, 3.91, 42.9], [1.52, 2.29, 41.5], [0.0, 3.44, 40.97], [1.52, 0.53, 40.97], [1.52, 4.59, 40.45], [3.04, 2.96, 39.05], [0.0, 1.21, 38.52], [1.52, 4.11, 38.52], [0.0, 5.26, 38.0], [1.52, 3.64, 36.6], [0.0, 4.79, 36.08], [1.52, 1.89, 36.07], [1.52, 0.15, 35.53], [0.0, 4.29, 34.18], [0.0, 2.55, 33.6], [1.52, 5.46, 33.6], [0.0, 0.79, 33.07], [1.52, 4.93, 31.69], [0.0, 0.28, 31.1], [1.52, 3.14, 31.41], [1.52, 1.45, 30.73]], "relaxed_positions_A": [[1.52, 1.22, 7.09], [1.52, 4.52, 7.11], [3.04, 5.78, 7.37], [1.52, 2.87, 7.97], [3.04, 2.85, 9.03], [3.04, 5.8, 9.26], [1.52, 5.77, 10.27], [3.04, 2.96, 10.98], [1.52, 4.15, 11.11], [1.52, 1.57, 11.18], [0.0, 2.75, 13.0], [3.04, 0.14, 13.09], [1.52, 1.35, 13.17], [0.0, 4.34, 13.98], [1.52, 4.3, 15.02], [1.52, 1.48, 15.1], [0.0, 1.44, 16.14], [1.52, 4.43, 16.95], [0.0, 5.64, 17.03], [0.0, 3.03, 17.11], [1.52, 4.21, 18.94], [1.52, 1.6, 19.03], [0.0, 2.81, 19.11], [1.52, 5.8, 19.92], [0.0, 5.76, 20.96], [0.0, 2.94, 21.04], [1.52, 2.9, 22.08], [3.04, 0.08, 22.89], [1.52, 1.29, 22.97], [1.52, 4.49, 23.06], [-0.0, 5.67, 24.88], [-0.0, 3.06, 24.98], [1.52, 4.27, 25.05], [-0.0, 1.45, 25.85], [1.52, 1.39, 26.89], [1.52, 4.43, 26.97], [0.0, 4.4, 28.0], [1.52, 1.55, 28.8], [0.0, 2.76, 28.82], [3.04, 0.1, 29.08], [0.01, 0.29, 48.9], [0.0, 4.36, 48.27], [1.52, 1.24, 48.27], [3.04, 2.57, 47.83], [1.52, 0.94, 46.36], [3.04, 2.13, 45.88], [1.52, 5.01, 45.82], [1.52, 3.26, 45.31], [3.04, 1.61, 43.94], [0.0, 5.67, 43.41], [1.52, 2.76, 43.41], [0.0, 3.91, 42.89], [1.52, 2.29, 41.49], [0.0, 3.44, 40.96], [1.52, 0.54, 40.96], [1.52, 4.59, 40.44], [3.04, 2.97, 39.04], [0.0, 1.22, 38.51], [1.52, 4.12, 38.51], [0.0, 5.27, 37.99], [1.52, 3.65, 36.59], [0.0, 4.8, 36.06], [1.52, 1.89, 36.06], [1.52, 0.16, 35.52], [0.0, 4.26, 34.16], [0.0, 2.53, 33.6], [1.52, 5.43, 33.61], [0.0, 0.78, 33.06], [1.52, 4.92, 31.69], [0.0, 0.28, 31.15], [1.52, 3.14, 31.41], [1.52, 1.45, 30.74]], "largest_force_eV_per_A": 0.025}, "run_times": ["structure search with the learned potential PET-MAD and D3 (72 atoms): 210 s on 16 vCPUs (AMD EPYC).", "r²SCAN+rVV10 potentials and edges of a bulk crystal in our DFT code, 2 runs (8 to 10 atoms): 6 to 12 s each on 16 vCPUs (AMD EPYC).", "HSE06 band edges of a bulk crystal in our DFT code, 2 runs (8 to 10 atoms): 10 to 13 s each on 16 vCPUs (AMD EPYC).", "r²SCAN+rVV10 relaxation of a slab in our DFT code, 3 runs (32 to 72 atoms): 81 to 1,200 s each on 16 vCPUs (AMD EPYC, Intel Xeon).", "r²SCAN+rVV10 single point of a slab in our DFT code, 3 runs (32 to 72 atoms): 31 to 419 s each on 16 vCPUs (AMD EPYC, Intel Xeon)."]}